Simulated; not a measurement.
{"series": "Selective deposition: Y(MeCp)₃ [tris(methylcyclopentadienyl)yttrium] on a layer of each inhibitor on amorphous HfO₂ with 6.7 OH per nm²", "what_changes": "the inhibitor", "about": "These values are gathered from the members' own records, and the series may have further members that aren't given here. A pair of members is compared in the methods that have both. The methods disagree on it if two put it in opposite orders, each by more than any stated margin, and it's otherwise too close to tell if one is within that margin. Signs are counted likewise. A percentage is null where the mean size is within the margin. Agreement between methods doesn't show that they're right.", "quantities": [{"quantity": "the whole precursor's adsorption energy on the full layer, in eV", "methods_and_checks": ["Plane-wave PAW DFT on slabs in the DFT code. Learned potentials proposed the structures, r²SCAN+rVV10 converged them, and any other method is a single point on those. Energies have no zero-point terms. Each member has the fastest of its searched reactions, by transition-state theory at 250 °C and 10 Pa, so the sort can change along the series. A product can fall back until its by-product leaves, or until a further step uses it up, which is assumed to take a second. An H atom that splits off an arriving molecule on a metal is assumed not to return. The layer is one packing in a small periodic cell, on an ideal slab, and a missing molecule repeats in every cell. A real layer has a range of gaps, and boundaries and dirt, and can spread aside to make room. A co-reactant can also change it, as by hydrolysing a silane's remaining ligands. So these numbers don't say whether a real film grows. No barrier in a layer has been checked against a measurement. Forty cases on layers were searched again, from another seed and with twice the effort. In r²SCAN+rVV10, 76 bound states moved by 0.06 eV on average (5% of the binding), and three were lower by 0.2 to 0.9 eV. 126 reactions' tops moved by 0.15 eV (13% of their mean distance from the gas's level): 12 were lower by 0.2 to 1.3 eV, and 14 higher by 0.2 to 1.0. So the fastest rate at 250 °C moved over a hundredfold on 17 of 75 faces. Both searches share their potentials and their rules for sites, and can miss the same path. These are calculated steps on ideal slabs, and no forecast of whether or where a film grows, even where the methods agree. A rule that we built on such steps called 22 of 50 published cases of selective deposition rightly (44%), where always saying “no selectivity” gets 25."], "members": [{"member": "BuSH [butanethiol]", "r²SCAN+rVV10": -0.92, "rev-vdW-DF2": -0.83, "optB88-vdW": -1.26, "HSE06-D3(BJ)": -0.92, "ωB97M-V": -1.11}, {"member": "SiMe₃(NMe₂) [(dimethylamino)trimethylsilane]", "r²SCAN+rVV10": -0.89, "rev-vdW-DF2": -0.75, "optB88-vdW": -1.22, "HSE06-D3(BJ)": -1.01, "ωB97M-V": -1.08}]}, {"quantity": "the energy of the fastest reaction's top on the full layer, from the reactants, in eV"}, {"quantity": "the whole precursor's adsorption energy on the layer with one molecule missing, in eV", "methods_and_checks": ["Plane-wave PAW DFT on slabs in the DFT code. Learned potentials proposed the structures, r²SCAN+rVV10 converged them, and any other method is a single point on those. Energies have no zero-point terms. Each member has the fastest of its searched reactions, by transition-state theory at 250 °C and 10 Pa, so the sort can change along the series. A product can fall back until its by-product leaves, or until a further step uses it up, which is assumed to take a second. An H atom that splits off an arriving molecule on a metal is assumed not to return. The layer is one packing in a small periodic cell, on an ideal slab, and a missing molecule repeats in every cell. A real layer has a range of gaps, and boundaries and dirt, and can spread aside to make room. A co-reactant can also change it, as by hydrolysing a silane's remaining ligands. So these numbers don't say whether a real film grows. No barrier in a layer has been checked against a measurement. Forty cases on layers were searched again, from another seed and with twice the effort. In r²SCAN+rVV10, 76 bound states moved by 0.06 eV on average (5% of the binding), and three were lower by 0.2 to 0.9 eV. 126 reactions' tops moved by 0.15 eV (13% of their mean distance from the gas's level): 12 were lower by 0.2 to 1.3 eV, and 14 higher by 0.2 to 1.0. So the fastest rate at 250 °C moved over a hundredfold on 17 of 75 faces. Both searches share their potentials and their rules for sites, and can miss the same path. These are calculated steps on ideal slabs, and no forecast of whether or where a film grows, even where the methods agree. A rule that we built on such steps called 22 of 50 published cases of selective deposition rightly (44%), where always saying “no selectivity” gets 25."], "members": [{"member": "BuSH [butanethiol]", "r²SCAN+rVV10": -1.41, "rev-vdW-DF2": -1.2, "optB88-vdW": -1.65, "HSE06-D3(BJ)": -1.43, "ωB97M-V": -1.63}, {"member": "SiMe₃(NMe₂) [(dimethylamino)trimethylsilane]", "r²SCAN+rVV10": -1.09, "rev-vdW-DF2": -0.87, "optB88-vdW": -1.36, "HSE06-D3(BJ)": -1.25, "ωB97M-V": -1.3}]}, {"quantity": "the energy of the fastest reaction's top on the layer with one molecule missing, from the reactants, in eV"}]}